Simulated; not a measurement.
{"property": "local vibrational modes of a defect", "host": "α-quartz SiO₂", "formula": "SiO2", "defect": "N on a site of O paired with an interstitial Na", "symbol": "N_O–Na_i", "charge": "+1", "space_group_of_the_host": "P3_221", "series": ["Local modes of N on a site of O paired with another defect, in α-quartz SiO₂", "Local modes of N_O–Na_i in α-quartz SiO₂, by charge", "Local modes of N_O–Na_i(+1) across hosts"], "method": "Every value is calculated by DFT, and not measured, in the plane-wave PAW program VASP 6.6.1, and is in the meta-GGA r²SCAN unless it's under another method's name. The cell has 72 sites, on the lattice of r²SCAN in our DFT code, with one mean-value k-point, a cutoff of 500 eV and the PAW files N_GW_new, Na_pv, O_GW_new and Si. Its charge has a uniform background, and its forces no correction for that. Each run began with a rough one in PBEsol, from neutral atoms, whose mismatch in charge can set off a BRMIX warning there. The form and spin that it starts from were the lowest at this charge in HSE06, in a search of many sites, shapes and spins in our DFT code, on an earlier build, in which this charge is stable for some Fermi levels. That leaves out states whose carrier spreads into the host's bands. Such a search misses a lower form in about 4% of cases. r²SCAN relaxed that start, and moved the light atom (N#1) by ±0.02 Å along three axes. The other force constants began as the perfect supercell's in r²SCAN, with guessed springs for new bonds. Those that a local mode needs were then calculated, by further moves along it, until at least 95% of it lay along calculated moves. That analysis is by our own code. To compare methods, the screened hybrid HSE06 and the GGAs PBEsol and RPBE were each set to relax the defect in that cell, and to move it there along the highest of those modes, up to three (only the highest of a degenerate set), allowing for a small change in their shape. All keep that one lattice. Each method's own would change its values. There is no dispersion term, spin–orbit coupling, temperature or zero-point expansion of the lattice.", "lab_check": "For modes of heavier atoms, r²SCAN passed a check against 45 measured lines in semiconductors, with none in an oxide. It found no mode for one. Its harmonic values of the rest were 2.0% off on average and 9% at worst, and its changes between defects in one host were 8% off, with the right sign in 269 of the 270 that were over 3%. HSE06 was about 2% off, and PBEsol and RPBE 3 to 4% too low. Over both H and heavier atoms, 45 isotope shifts were 4.6% off. Most of the measured lines were read in abstracts, reviews and tables, and no mode in a gap of the host's bands was among them.", "known_error": "In 95 defects in oxides, nitrides and other crystals with wide gaps, a cell of about twice this size changed local modes by 0.5% on average and 2.6% at most, but for one that relaxed otherwise. A 2×2×2 k-mesh changed those of about 120 defects by 0.2% on average and 3% at most. Harder PAW files at 950 eV changed 115 defects' modes by 0.5% on average and 7% at most. Moving every atom changed three defects' by at most 0.2%. A mode near a band's edge can count as local in one cell and not in another, and one can be missed if it's weakly localised, above all in a gap, or if it lies mostly on a displaced neighbour. Under 1,000 cm⁻¹ HSE06's values, which come from its forces, are now and then rough. ", "definitions": "A local mode here lies outside the perfect crystal's phonon bands (over 1% above their top, or in a gap and 2.5% clear of them), and has at least 30% of its kinetic energy on the light atoms and their neighbours. The defect's other atoms may have modes of their own, which are given apart, and only where they were calculated and lie over 2% above the bands. The point group is that of the atoms within about 3 Å of the defect, to 0.05 Å. Modes that it makes degenerate are given as one, at their mean, since the cell's shape and its k-points can split them, and can lower the point group too. Wavenumbers are harmonic unless they're called anharmonic, and are for each element's commonest isotope. Whether a mode shows in infrared absorption or Raman scattering isn't calculated. A light atom's force constants and own wavenumbers are with every other atom held, along its three principal axes, and aren't lines of a spectrum. Its quartiles are those of the wavenumbers among which its kinetic energy along that axis is shared once all atoms move. Inside the host's bands these are rough, since they rest mostly on the perfect crystal's force constants, and are no sharp lines. A small v is a vacancy.", "structure_in_r²SCAN": {"shape": "One Na lies between the sites, with 5 O at 2.16 to 2.50 Å and 1 N at 2.42 Å. One N lies on a 2-fold site of O, with 2 Si at 1.72 to 1.73 Å and 1 Na at 2.42 Å. Those two atoms are 2.42 Å apart.", "point_group": "C1", "atoms_Å": {"N#1": "0.000 0.000 0.000", "Si#2": "1.230 1.075 0.534", "Si#3": "0.016 -1.242 -1.200", "Na#4": "-1.385 1.200 1.577", "O#5": "0.451 2.341 1.212", "O#6": "-0.931 2.700 3.364"}, "largest_force_left_eV/Å": 0.009}, "electrons_in_r²SCAN": {"net_spin_μB": 1, "moments_in_the_atoms'_spheres_μB": {"N#1": 0.61}, "least_gap_within_one_spin_at_the_k_point_eV": 2.07, "energies_of_other_net_spins_above_it_unrelaxed_eV": {"3 μB": 6.92}}, "top_of_the_host's_phonon_bands_in_r²SCAN": "1226 cm⁻¹, from the force constants of a perfect cell of 144 sites. Those lack the long-range field of the longest longitudinal optical waves, which may lie higher, or in a gap. Without that field a gap among the optical bands can also close, and a mode in it then isn't listed.", "local_modes": [{"r²SCAN_wavenumber_cm⁻¹": 1021, "degeneracy": 1, "lies": "in the gap between the host's phonon bands, from 861 to 1062 cm⁻¹", "motion": "N#1 moves to and fro between Si#2 and Si#3, lengthening one distance as it shortens the other: an asymmetric stretch.", "shares_of_its_kinetic_energy": {"N#1": 0.34, "O#6": 0.3, "Si#2": 0.05, "Si#3": 0.04}, "moves_for_a_longest_of_1": {"N#1": "-0.36 -0.75 -0.55", "Si#2": "0.21 0.17 0.08", "Si#3": "0.01 0.18 0.18", "O#5": "0.02 0.09 0.04", "O#6": "-0.73 -0.10 0.49"}, "changes_of_bonds_with_those_moves": {"N#1–Si#2": 1.18, "N#1–Si#3": -1.18, "N#1–Na#4": 0.53}, "direction_of_N#1's_move": "57° from the c axis", "isotopes_in_r²SCAN": [{"change": "¹⁵N in place of ¹⁴N at N#1", "wavenumber_cm⁻¹": 1014, "shift_cm⁻¹": -6.8}, {"change": "¹⁸O in place of ¹⁶O at O#6", "wavenumber_cm⁻¹": 1012, "shift_cm⁻¹": -8.8}], "by_method_cm⁻¹": {"r²SCAN": 1021, "HSE06": 1031, "PBEsol": 1007, "RPBE": 988}, "methods'_range_as_%_of_their_mean": 4.3}, {"r²SCAN_wavenumber_cm⁻¹": 999, "degeneracy": 1, "lies": "in the gap between the host's phonon bands, from 861 to 1062 cm⁻¹", "motion": "N#1 moves to and fro between Si#2 and Si#3, lengthening one distance as it shortens the other: an asymmetric stretch.", "shares_of_its_kinetic_energy": {"N#1": 0.34, "O#6": 0.25, "O#5": 0.12, "Si#2": 0.08, "Si#3": 0.05}, "moves_for_a_longest_of_1": {"N#1": "-0.38 -0.74 -0.55", "Si#2": "0.09 0.29 0.15", "Si#3": "0.02 0.20 0.19", "O#5": "0.19 -0.42 -0.31", "O#6": "0.67 0.12 -0.43"}, "changes_of_bonds_with_those_moves": {"N#1–Si#2": 1.2, "N#1–Si#3": -1.18, "N#1–Na#4": 0.52}, "direction_of_N#1's_move": "56° from the c axis", "isotopes_in_r²SCAN": [{"change": "¹⁵N in place of ¹⁴N at N#1", "wavenumber_cm⁻¹": 982, "shift_cm⁻¹": -16.8}, {"change": "¹⁸O in place of ¹⁶O at O#6", "wavenumber_cm⁻¹": 974, "shift_cm⁻¹": -25.5}], "by_method_cm⁻¹": {"r²SCAN": 999, "HSE06": 1007, "PBEsol": 982, "RPBE": 962}, "methods'_range_as_%_of_their_mean": 4.5}], "light_atoms_in_r²SCAN": [{"atom": "N#1", "neighbours_Å": {"Si#2": 1.719, "Si#3": 1.727, "Na#4": 2.418}, "principal_axes": [{"axis": "-0.36 -0.75 -0.56", "force_constant_eV/Å²": 43.7, "own_wavenumber_cm⁻¹": 921, "quartiles_cm⁻¹": [1000, 1000, 1020]}, {"axis": "-0.89 0.10 0.44", "force_constant_eV/Å²": 12.8, "own_wavenumber_cm⁻¹": 499, "quartiles_cm⁻¹": [390, 480, 550]}, {"axis": "0.27 -0.65 0.71", "force_constant_eV/Å²": 6.75, "own_wavenumber_cm⁻¹": 362, "quartiles_cm⁻¹": [250, 380, 430]}]}], "bonds_by_method_Å": {"mean from N#1 to Si#2 and Si#3": {"r²SCAN": 1.723, "HSE06": 1.723, "PBEsol": 1.721, "RPBE": 1.73}}, "host_crystal": {"primitive_cell_Å": ["4.9192 0.0000 0.0000", "-2.4596 4.2602 0.0000", "0.0000 0.0000 5.4160"], "supercell_matrices": {"72 sites": [[-1, -2, -1], [1, 2, -1], [2, 0, -1]]}}, "run_times": ["r²SCAN relaxation, force constants and local modes, in VASP, in the small cell (73 atoms): 5,035 s on 16 vCPUs (AMD EPYC).", "HSE06 relaxation and displacements, in VASP, in the small cell (73 atoms): 2,617 s on 32 vCPUs (AMD EPYC).", "PBEsol relaxation and displacements, in VASP, in the small cell (73 atoms): 567 s on 16 vCPUs (Intel Xeon).", "RPBE relaxation and displacements, in VASP, in the small cell (73 atoms): 668 s on 16 vCPUs (AMD EPYC).", "r²SCAN single point at another spin, in VASP, in the small cell (73 atoms): 153 s on 16 vCPUs (AMD EPYC)."]}